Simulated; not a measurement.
{"material": "I4₁md TaP(101) on Pm-3m RbCaF₃(100)", "family": "metals on semiconductors and insulators", "design": {"substrate": "RbCaF3", "film": "TaP", "fit": 1}, "method": "One abrupt interface between two stoichiometric slabs in vacuum, at 0 K, with the film strained to the substrate. Indices are on the axes of each space group's standard setting. Each crystal was relaxed beforehand in r²SCAN+rVV10 in VASP. The learned potential PET-MAD ranked its faces and endings, and with D3 chose the arrangement, and but for magnetic metals and some other magnets set the film's thinning and inner displacements and each slab's far face, which DFT holds as they are. r²SCAN+rVV10 in our DFT code (PAW, 480 eV, dipole correction) relaxed up to 6 Å on each side of the interface, and the same atoms of each slab alone, for up to three pairs of endings. The values are those of the pair with the highest work of separation less the cost of its two cuts, which is the potential's less what the bare slabs gain in DFT. Band edges are those of the unstrained bulk crystals in HSE06, plus any spin–orbit shift from r²SCAN in VASP, lined up by the atoms' potentials in each slab's middle, and followed to the interface along any field there.", "check_against_measurements": {"summary": "The barriers were compared with published measurements on 249 pairs, whatever face was measured and with a pair's two barriers related by its measured gap, and were 0.45 eV off for electrons and 0.53 for holes (root mean square), with the largest misses on wide gaps. Their differences between two substrates under one metal beat predicting none, though for electrons only narrowly without the gaps of over 5 eV, but those between two metals on one substrate didn't: they were 0.44 eV off against 0.38, though 70% of those measured at 0.2 eV or more had the right sign. The works were compared with those of 62 pairs, mostly from liquid drops on ceramics or glass and then raised by 28% (the median by which the solid metals' calculated surface energies exceed their liquids' measured surface tensions), and were 0.76 J/m² too high on average, most of all on nitrides, SiC and diamond, and their differences were worse than predicting none (1.04 against 0.54 J/m²). The dipole is unchecked. Where two metals' barriers were calculated to differ by 0.65 eV or more, the measured difference was typically a third of that, so a ranking of metals is the calculation's, and may not hold in real contacts. The 25 electron barriers that were calculated at 0.6 eV or less, with 1.5 eV or more for holes, were 0.5 eV too low on average. About a fifth of the library was added after this comparison: most of its magnets, ordered alloys and semimetals, every crystal of over 24 atoms, and those with Pr, Nd or a noble gas. Eleven electron barriers with those metals, seven of them Cr's, were then 0.77 eV off, or 0.43 without Cr on BN, which was 2.2 eV too low. Three more were stopped unfinished.", "properties": {"electron barrier": {"bar": "missed, with an error in a change of substrate of 0.63 eV, against a bar of 0.40 and 1.31 for predicting no change", "least_change_taken_as_resolved": "0.65 eV"}, "hole barrier": {"bar": "missed, with an error in a change of substrate of 0.80 eV, against a bar of 0.40 and 1.71 for predicting no change", "least_change_taken_as_resolved": "0.8 eV"}}, "failed": {"a barrier's change between two metals on one substrate": "an error of 0.44 eV, against a bar of 0.40 and 0.38 for predicting no change", "work of separation": "an error in a change of 1.04 J/m², against a bar of 0.45 and 0.54 for predicting no change"}}, "known_limit": "Against measurements of liquid metals on crystals with a gap, this method's works of separation did worse than predicting no change. They are those of ideal, clean faces, and can be many times the measured ones, above all on diamond, SiC and nitrides.", "warnings": ["Nothing tests whether the two crystals would react, or whether this interface could be grown. Other faces, endings or oxygen contents can give very different values."], "caution": "Some of these results are doubtful; see the notes after them.", "substrate": {"formula": "RbCaF3", "space_group": "Pm-3m", "lattice_lengths_A": [4.438, 4.438, 4.438], "face": "(100)", "cells_in_the_ending": 1, "outer_planes_before_relaxing": "CaF₂, RbF at 2.2 Å", "hse06_gap_eV": 8.72, "r2scan_rvv10_gap_without_spin_orbit_coupling_eV": 7.38, "spin_orbit_coupling_included": true, "bare_ionisation_energy_eV": 8.13, "bare_electron_affinity_eV": -0.58}, "film": {"formula": "TaP", "space_group": "I4_1md", "lattice_lengths_A": [3.318, 3.318, 11.35], "face": "(101)", "cells_in_the_ending": 1, "outer_planes_before_relaxing": "P, Ta at 0.5 Å, Ta at 1.3 Å, P at 2.4 Å", "note": "The lattice lengths are the unstrained crystal's, and the bare levels the strained film's.", "bare_work_function_eV": 4.72}, "fit": "3 cells of TaP(101) on 3 of RbCaF₃(100), with [1-1-1] along [011], in 59.1 Å² and 123 atoms; the film is strained by +3.1% and −2.6% in the plane and +0.1% along its normal", "values": {"electron_barrier_eV": 2.67, "hole_barrier_eV": 6.05, "work_of_separation_J_per_m2": 0.81, "shortest_distance_across_A": 2.1, "interface_dipole_eV": 2.63}, "standard_errors": {}, "definitions": {"electron_barrier_eV": "The substrate's conduction edge less the Fermi level.", "hole_barrier_eV": "The Fermi level less the substrate's valence edge.", "work_of_separation_J_per_m2": "The energy to part the interface into two relaxed slabs, with the film still strained.", "shortest_distance_across_A": "The shortest distance between an atom of the substrate and one of the film.", "interface_dipole_eV": "How far joining raises the film's levels against the substrate's, from where a common vacuum level puts them."}, "search": ["the learned potential PET-MAD, with D3's dispersion, relaxed 32 placings of 4 pairs of endings, and has a work of separation of 0.97 J/m² for this one", "RbCaF₃ ends, before relaxing and in one cell of its face, in CaF₂, RbF at 2.2 Å", "TaP ends, before relaxing and in one cell of its face, in P, Ta at 0.5 Å, Ta at 1.3 Å, P at 2.4 Å"], "other_endings": ["in the same DFT with RbCaF₃ ending in RbF, CaF₂ at 2.2 Å, which ranks 0.37 J/m² behind: electron barrier 0.91 eV, hole barrier 7.81 eV, dipole +4.01 eV and work of separation 0.44 J/m² (its joined cell's furthest atom, of F, moved 1.86 Å; less sure, for a rearranged joined cell)", "in the same DFT with TaP ending in P, P at 0.8 Å, Ta at 1.3 Å, Ta at 2.1 Å, which ranks 0.70 J/m² behind: electron barrier 5.54 eV, hole barrier 3.18 eV, dipole +0.63 eV and work of separation 0.30 J/m² (its joined cell's furthest atom, of F, moved 0.34 Å)"], "bonding": "shortest distance across 2.10 Å (Ta–F, the film's atom first); contacts within 1.17 times their covalent radii and 0.7 Å of both atoms' shortest: Ta–F 3.4 per nm² at 2.10–2.11 Å, P–Ca 3.4 per nm² at 2.87–3.23 Å, Ta–Ca 3.4 per nm² at 3.55–3.71 Å", "structure": {"cell_A": [[4.438, 4.438, 0.0], [-8.875, 4.438, 0.0], [0.0, 0.0, 48.0]], "symbols": "Rb F Ca F F Rb F Ca F F Rb F Ca F F Rb F Ca F F Rb F Ca F F Rb F Ca F F Rb F Ca F F Rb F Ca F F Rb F Ca F F Rb F Ca F F Rb F Ca F F Rb F Ca F F Rb F Ca F F Rb F Ca F F Rb F Ca F F P Ta Ta P P Ta Ta P P Ta Ta P P Ta Ta P P Ta Ta P P Ta Ta P P Ta Ta P P Ta Ta P P Ta Ta P P Ta Ta P P Ta Ta P P Ta Ta P", "substrate_atoms": 75, "positions_from_the_learned_potential_A": [[-4.44, 4.44, 7.04], [-2.22, 6.66, 6.82], [-2.22, 6.65, 9.02], [-4.44, 6.65, 9.06], [-2.22, 4.44, 9.06], [-4.44, 4.43, 11.29], [-2.22, 6.66, 11.26], [-2.22, 6.66, 13.47], [-4.44, 6.66, 13.47], [-2.22, 4.44, 13.47], [-4.44, 4.44, 15.69], [-2.22, 6.66, 15.69], [-2.22, 6.66, 17.91], [-4.44, 6.66, 17.91], [-2.22, 4.44, 17.91], [-4.44, 4.44, 20.13], [-2.22, 6.66, 20.13], [-2.22, 6.66, 22.35], [-4.44, 6.66, 22.35], [-2.22, 4.44, 22.35], [-4.47, 4.47, 24.42], [-2.26, 6.32, 24.55], [-2.17, 6.71, 26.69], [-4.39, 6.59, 26.43], [-1.83, 4.55, 27.73], [4.44, 4.44, 7.04], [2.22, 2.22, 6.82], [2.21, 2.22, 9.02], [-0.0, 2.21, 9.06], [-6.66, 4.44, 9.06], [4.43, 4.43, 11.29], [2.22, 2.22, 11.26], [2.22, 2.22, 13.47], [-0.0, 2.22, 13.47], [-6.66, 4.44, 13.47], [0.0, 0.0, 15.69], [2.22, 2.22, 15.69], [2.22, 2.22, 17.91], [-0.0, 2.22, 17.91], [-6.66, 4.44, 17.91], [0.0, 0.0, 20.13], [2.22, 2.22, 20.13], [2.22, 2.22, 22.35], [-0.0, 2.22, 22.35], [-6.66, 4.44, 22.35], [-0.01, 0.01, 24.47], [1.93, 2.2, 24.54], [-6.58, 6.66, 26.68], [-0.13, 1.86, 27.68], [-6.73, 4.44, 26.32], [-0.0, 4.44, 7.04], [-2.22, 2.22, 6.82], [-2.22, 2.22, 9.02], [-0.0, 6.65, 9.06], [2.21, 4.44, 9.06], [-0.01, 4.43, 11.29], [-2.22, 2.22, 11.26], [-2.22, 2.22, 13.47], [-0.0, 6.66, 13.47], [2.22, 4.44, 13.47], [-0.0, 4.44, 15.69], [-2.22, 2.22, 15.69], [-2.22, 2.22, 17.91], [-0.0, 6.66, 17.91], [2.22, 4.44, 17.91], [-0.0, 4.44, 20.13], [-2.22, 2.22, 20.13], [-2.22, 2.22, 22.35], [-0.0, 6.66, 22.35], [2.22, 4.44, 22.35], [0.03, 4.47, 24.37], [-1.92, 2.47, 24.74], [-2.36, 2.08, 26.92], [-4.41, 2.27, 26.19], [2.2, 4.43, 26.27], [-4.51, 3.09, 41.18], [-0.29, 3.42, 39.95], [-3.27, 1.82, 39.32], [-2.35, 4.19, 38.84], [-5.17, 2.66, 37.92], [-1.23, 2.91, 36.92], [0.4, 5.82, 36.1], [-3.18, 3.74, 35.59], [-1.56, 6.63, 34.79], [-2.04, 2.46, 33.73], [-0.43, 5.35, 32.94], [-4.0, 3.26, 32.43], [-0.92, 3.23, 31.57], [-2.9, 1.96, 30.59], [-1.28, 4.93, 29.72], [-4.81, 2.82, 29.23], [-5.99, 6.05, 41.18], [-1.77, 6.38, 39.95], [-4.75, 4.77, 39.32], [-3.83, 7.15, 38.84], [-6.65, 5.62, 37.92], [-2.71, 5.87, 36.92], [-5.52, 4.34, 36.1], [-4.65, 6.69, 35.59], [-7.48, 5.15, 34.79], [-3.53, 5.41, 33.74], [-6.36, 3.88, 32.91], [-5.48, 6.24, 32.43], [-2.38, 6.13, 31.62], [-4.35, 4.93, 30.61], [-2.66, 7.92, 29.99], [-6.28, 5.77, 29.35], [1.4, 4.57, 41.18], [-7.69, 4.9, 39.95], [2.65, 3.3, 39.32], [-0.88, 1.23, 38.84], [0.75, 4.14, 37.92], [-8.63, 4.39, 36.92], [1.88, 2.86, 36.1], [2.74, 5.21, 35.59], [-0.08, 3.67, 34.79], [3.86, 3.95, 33.74], [1.04, 2.42, 32.94], [1.92, 4.76, 32.42], [-8.36, 4.75, 31.63], [3.03, 3.48, 30.6], [0.24, 1.98, 29.74], [1.13, 4.33, 29.24]], "relaxed_positions_A": [[-4.44, 4.44, 7.04], [-2.22, 6.66, 6.82], [-2.22, 6.65, 9.02], [-4.44, 6.65, 9.06], [-2.22, 4.44, 9.06], [-4.44, 4.43, 11.29], [-2.22, 6.66, 11.26], [-2.22, 6.66, 13.47], [-4.44, 6.66, 13.47], [-2.22, 4.44, 13.47], [-4.44, 4.44, 15.69], [-2.22, 6.66, 15.69], [-2.22, 6.66, 17.91], [-4.44, 6.66, 17.91], [-2.22, 4.44, 17.91], [-4.44, 4.44, 20.13], [-2.22, 6.66, 20.13], [-2.22, 6.66, 22.35], [-4.44, 6.66, 22.35], [-2.22, 4.44, 22.35], [-4.45, 4.44, 24.43], [-2.22, 6.3, 24.52], [-2.18, 6.71, 26.65], [-4.39, 6.59, 26.3], [-1.82, 4.56, 27.69], [4.44, 4.44, 7.04], [2.22, 2.22, 6.82], [2.21, 2.22, 9.02], [-0.0, 2.21, 9.06], [-6.66, 4.44, 9.06], [4.43, 4.43, 11.29], [2.22, 2.22, 11.26], [2.22, 2.22, 13.47], [0.0, 2.22, 13.47], [-6.66, 4.44, 13.47], [0.0, 0.0, 15.69], [2.22, 2.22, 15.69], [2.22, 2.22, 17.91], [0.0, 2.22, 17.91], [-6.66, 4.44, 17.91], [0.0, 0.0, 20.13], [2.22, 2.22, 20.13], [2.22, 2.22, 22.35], [0.0, 2.22, 22.35], [-6.66, 4.44, 22.35], [-0.01, 0.01, 24.48], [1.91, 2.2, 24.52], [-6.55, 6.65, 26.67], [-0.11, 1.91, 27.63], [-6.7, 4.43, 26.27], [-0.0, 4.44, 7.04], [-2.22, 2.22, 6.82], [-2.22, 2.22, 9.02], [-0.0, 6.65, 9.06], [2.21, 4.44, 9.06], [-0.01, 4.43, 11.29], [-2.22, 2.22, 11.26], [-2.22, 2.22, 13.47], [0.0, 6.66, 13.47], [2.22, 4.44, 13.47], [0.0, 4.44, 15.69], [-2.22, 2.22, 15.69], [-2.22, 2.22, 17.91], [0.0, 6.66, 17.91], [2.22, 4.44, 17.91], [0.0, 4.44, 20.13], [-2.22, 2.22, 20.13], [-2.22, 2.22, 22.35], [0.0, 6.66, 22.35], [2.22, 4.44, 22.35], [0.04, 4.46, 24.39], [-1.94, 2.46, 24.7], [-2.35, 2.07, 26.9], [-4.41, 2.23, 26.19], [2.23, 4.42, 26.25], [-4.52, 3.1, 41.2], [-0.3, 3.43, 39.96], [-3.28, 1.82, 39.34], [-2.36, 4.2, 38.86], [-5.18, 2.67, 37.94], [-1.24, 2.92, 36.94], [0.39, 5.83, 36.12], [-3.18, 3.74, 35.61], [-1.57, 6.64, 34.81], [-2.04, 2.48, 33.73], [-0.44, 5.36, 32.95], [-4.01, 3.28, 32.44], [-0.92, 3.24, 31.55], [-2.89, 1.99, 30.57], [-1.33, 4.95, 29.7], [-4.84, 2.83, 29.29], [-6.0, 6.05, 41.2], [-1.78, 6.39, 39.96], [-4.76, 4.78, 39.34], [-3.84, 7.15, 38.86], [-6.66, 5.63, 37.94], [-2.72, 5.88, 36.94], [-5.53, 4.35, 36.12], [-4.66, 6.7, 35.61], [-7.49, 5.16, 34.81], [-3.52, 5.42, 33.74], [-6.37, 3.89, 32.93], [-5.49, 6.26, 32.44], [-2.39, 6.17, 31.62], [-4.35, 4.96, 30.6], [-2.7, 7.93, 29.94], [-6.3, 5.78, 29.39], [1.4, 4.58, 41.2], [-7.7, 4.91, 39.96], [2.64, 3.3, 39.34], [-0.88, 1.24, 38.86], [0.74, 4.15, 37.94], [-8.64, 4.4, 36.94], [1.87, 2.87, 36.12], [2.73, 5.22, 35.61], [-0.09, 3.68, 34.81], [3.87, 3.96, 33.75], [1.03, 2.42, 32.95], [1.91, 4.77, 32.43], [-8.36, 4.76, 31.63], [3.04, 3.48, 30.58], [0.2, 1.95, 29.71], [1.07, 4.32, 29.31]], "largest_force_eV_per_A": 0.055}, "notes_on_the_results": {"warnings": ["TaP has few states at its Fermi level, which its faces, strain or doping can therefore move, and it's calculated without spin–orbit coupling."]}, "run_times": ["structure search with the learned potential PET-MAD and D3 (123 atoms): 234 s on 16 vCPUs (AMD EPYC).", "r²SCAN+rVV10 potentials and edges of a bulk crystal in our DFT code (5 atoms): 3 s on 16 vCPUs (AMD EPYC).", "HSE06 band edges of a bulk crystal in our DFT code (5 atoms): 7 s on 16 vCPUs (Intel Xeon).", "r²SCAN+rVV10 relaxation of a slab in our DFT code, 6 runs (48 to 123 atoms): 54 to 433 s each on 16 vCPUs (AMD EPYC, Intel Xeon).", "r²SCAN+rVV10 single point of a slab in our DFT code, 3 runs (123 atoms): 371 to 741 s each on 60 vCPUs (AMD EPYC).", "r²SCAN+rVV10 single point of a slab in our DFT code, 4 runs (48 to 75 atoms): 75 to 221 s each on 16 vCPUs (AMD EPYC, Intel Xeon).", "r²SCAN+rVV10 relaxation of a slab in our DFT code (123 atoms): 1,253 s on 16 vCPUs (Intel Xeon)."]}